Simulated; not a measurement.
{"formula": "Ag13In5", "space_group": "Pm", "property": "orbital make-up of the electronic states", "method": {"name": "r²SCAN, with Löwdin's projections of the states", "program": "our DFT code", "known_error": "In our tests on 61 crystals, our DFT code and VASP agreed within 0.05 eV on a centre and 1 point on a share nine times in ten, but another choice of orbitals often changes a share by 10 to 60% of itself, and typically moves a centre by 0.1 eV, or by 0.3 for an early metal's d and 0.7 for a metal's p."}, "notes": ["Our DFT code projects the states on free atoms' orbitals, made orthogonal by Löwdin's method, and our own script averages over energy, so counts and shares are approximate.", "A shell's centre is the mean energy of the middle 80% of its filled states, over all its element's atoms, and its marks are the means around their 10% and 90% points. Its count includes its share of the bonds, so a formally empty shell has one too.", "Energies are from the Fermi level, and states are counted down to −12 eV, or −17 for In 5s and In 5p. A shell may have gaps between its marks, so its centre is a mean and needn't be a level. Weight in a distant band can pull a mark far out, and the centre too.", "Densities of states are of both spins, and are converged to about 5%, except beside narrow peaks and in dips. Those at the Fermi level are averaged over about 0.1 eV, so beside a steep edge they take in its tail.", "The rest of the states lies in shells that aren't named, such as most elements' outer s, or in no orbital, as between the atoms. Most metals' empty p shells aren't projected on, so their neighbours' counts and shares take in part of that weight.", "These states are calculated without spin–orbit coupling, which would split In 5p."], "structure": {"cell": {"a": 8.076, "b": 2.977, "c": 14.042, "beta": 90.07}, "sites": [["Ag", "1a", 0, 0, 0], ["Ag", "1a", 0.001, 0, 0.6905], ["Ag", "1a", 0.0433, 0, 0.3499], ["Ag", "1a", 0.5021, 0, 0.1935], ["Ag", "1a", 0.5097, 0, 0.4992], ["Ag", "1a", 0.5412, 0, 0.8452], ["Ag", "1a", 0.8511, 0, 0.5131], ["Ag", "1b", 0.1623, 0.5, 0.5266], ["Ag", "1b", 0.1695, 0.5, 0.1668], ["Ag", "1b", 0.2108, 0.5, 0.8451], ["Ag", "1b", 0.6696, 0.5, 0.0273], ["Ag", "1b", 0.6728, 0.5, 0.6611], ["Ag", "1b", 0.7153, 0.5, 0.3508], ["In", "1a", 0.3486, 0, 0.0128], ["In", "1a", 0.3498, 0, 0.6766], ["In", "1a", 0.85, 0, 0.1828], ["In", "1b", 0.3515, 0.5, 0.3487], ["In", "1b", 0.8485, 0.5, 0.8439]], "relaxed_in": "r²SCAN", "starting_structure": "a guess, made by putting other elements into another crystal's structure, and relaxing or resizing it with learned potentials"}, "values": {"filled_shells": {"Ag 4d": {"electrons_per_atom": 9.8, "centre_eV": -5.05, "lower_mark_eV": -6.1, "upper_mark_eV": -3.8}, "In 5s": {"electrons_per_atom": 1.3, "centre_eV": -6.04, "lower_mark_eV": -8.8, "upper_mark_eV": -1.4}, "In 5p": {"electrons_per_atom": 2.6, "centre_eV": -3.46, "lower_mark_eV": -7.0, "upper_mark_eV": -0.6}}, "states_at_the_fermi_level_per_eV_per_atom": 0.24, "mean_states_per_eV_per_atom_in_ranges_from_the_fermi_level": {"−1.5 to 0 eV": 0.28, "−0.3 to 0 eV": 0.25, "0 to 0.3 eV": 0.24, "0 to 1.5 eV": 0.25}, "shares_at_the_fermi_level_percent": {"In 5p": 47, "Ag 4d": 12, "In 5s": 9, "the rest": 32}, "states_at_the_fermi_level_per_eV_per_atom_of_its_element": {"Ag 4d": 0.04, "In 5s": 0.078, "In 5p": 0.4}}, "ground_state": {"method": "r²SCAN", "program": "our DFT code", "energy_above_hull_meV_per_atom": 39, "magnetic_order": "none"}, "notes_on_the_results": {"notes": ["Within 1.5 eV of the Fermi level the density of states, per eV and atom and averaged over about 0.1 eV, is highest (0.30) at −0.95 eV. Within 1.5 eV of the Fermi level it is lowest (0.20) at +1.40 eV.", "The remaining notes are on the crystal's structure and ground state.", "The crystal's relaxation began in space group P1 with 18 atoms in the primitive cell, and ended within 0.03 Å of the higher symmetry of space group Pm."]}, "run_times": {"this_property": ["Our DFT code, r²SCAN single point with density of states (18 atoms, 180 k-points, 880-point k-mesh for the density of states): 12 min on 16 vCPUs (Intel Xeon)."]}}